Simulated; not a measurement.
{"material": "Pnma LaInO₃(110) on Pnma SrZnO₂(001)", "family": "junctions of semiconductors and insulators", "design": {"substrate": "SrZnO2", "film": "LaInO3", "fit": 1}, "method": "One abrupt interface between two stoichiometric slabs in vacuum, at 0 K, with the film strained to the substrate. Each crystal was relaxed beforehand in r²SCAN+rVV10 in VASP. The learned potential PET-MAD ranked its faces and endings, and with D3 chose the arrangement, and but for a ferromagnet set the film's thinning and inner displacements and each slab's far face, which DFT holds as they are. r²SCAN+rVV10 in our DFT code (PAW, 480 eV, dipole correction) relaxed up to 6 Å on each side of the interface, and the same atoms of each slab alone, for up to three pairs of endings. The values are those of the pair with the highest work of separation less what its two cuts cost in the potential. Band edges are those of the unstrained bulk crystals in HSE06, plus any spin–orbit shift from r²SCAN in VASP, lined up by the atoms' potentials in each slab's middle, and followed to the interface along any field there.", "check_against_measurements": {"summary": "The valence offsets were compared with published measurements on 103 pairs, whatever face was measured, and the conduction offsets on 40, many of them derived from measured gaps. They were 0.91 and 0.93 eV off (root mean square). Half of the valence offsets were within 0.38 eV, but 19 missed by over 1 eV, and the worst by 3.9 eV. Sorted afterwards, those with a face that is said to be made neutral by a partly filled plane, or with a warning of a field, did no better than predicting no change, and those with a gap of over 6 eV were about 1.2 eV off. The work and the dipole are unchecked. About a fifth of the library was added after this comparison: most of its magnets, ordered alloys and semimetals, every crystal of over 24 atoms, and those with Pr, Nd or a noble gas.", "properties": {"valence offset": {"bar": "missed, with a mean error in a change of 0.92 eV, against a bar of 0.35 and 1.76 for predicting no change", "least_change_taken_as_resolved": "0.95 eV"}, "conduction offset": {"bar": "missed, with a mean error in a change of 0.70 eV, against a bar of 0.35 and 1.42 for predicting no change", "least_change_taken_as_resolved": "0.95 eV"}}}, "warnings": ["Nothing tests whether the two crystals would react, or whether this interface could be grown. Other faces, endings or oxygen contents can give very different values."], "caution": "Some of these results are doubtful; see the notes after them.", "substrate": {"formula": "SrZnO2", "space_group": "Pnma", "lattice_lengths_A": [5.791, 3.333, 11.318], "face": "(001)", "cells_in_the_ending": 1, "outer_planes_before_relaxing": "O, SrZn at 1.0 Å, O₂ at 2.4 Å", "hse06_gap_eV": 3.86, "spin_orbit_coupling_included": true, "bare_ionisation_energy_eV": 6.43, "bare_electron_affinity_eV": 2.57}, "film": {"formula": "LaInO3", "space_group": "Pnma", "lattice_lengths_A": [5.941, 8.227, 5.723], "face": "(110)", "cells_in_the_ending": 1, "outer_planes_before_relaxing": "O₂, LaO at 0.6 Å, In₂ at 1.4 Å, LaO at 2.2 Å", "hse06_gap_eV": 4.35, "spin_orbit_coupling_included": true, "bare_ionisation_energy_eV": 6.91, "bare_electron_affinity_eV": 2.56}, "fit": "1 cell of LaInO₃(110) on 3 of SrZnO₂(001), with [001] along [100], in 57.9 Å² and 176 atoms; the film is strained by +1.2% and −1.5% in the plane and +0.1% along its normal", "values": {"valence_offset_eV": -0.28, "conduction_offset_eV": 0.21, "work_of_separation_J_per_m2": 1.68, "shortest_distance_across_A": 2.15, "interface_dipole_eV": 0.2, "alignment": "straddling (type I), with the lower conduction edge in SrZnO₂ and the higher valence edge in SrZnO₂"}, "standard_errors": {}, "definitions": {"valence_offset_eV": "The film's valence edge less the substrate's.", "conduction_offset_eV": "The film's conduction edge less the substrate's.", "work_of_separation_J_per_m2": "The energy to part the interface into two relaxed slabs, with the film still strained.", "shortest_distance_across_A": "The shortest distance between an atom of the substrate and one of the film.", "interface_dipole_eV": "How far joining raises the film's levels against the substrate's, from where a common vacuum level puts them."}, "search": ["the learned potential PET-MAD, with D3's dispersion, relaxed 32 placings of 2 pairs of endings, and has a work of separation of 1.75 J/m² for this one", "SrZnO₂ ends, before relaxing and in one cell of its face, in O, SrZn at 1.0 Å, O₂ at 2.4 Å", "LaInO₃ ends, before relaxing and in one cell of its face, in O₂, LaO at 0.6 Å, In₂ at 1.4 Å, LaO at 2.2 Å"], "other_endings": ["in the same DFT with LaInO₃ ending in La, O₂ at 0.4 Å, O at 0.8 Å, In₂ at 1.5 Å, which ranks 0.17 J/m² behind: valence offset −0.28 eV, conduction offset +0.22 eV, dipole −0.76 eV and work of separation 1.48 J/m²"], "bonding": "shortest distance across 2.15 Å (In–O, the film's atom first); contacts within 1.17 times their covalent radii and 0.7 Å of both atoms' shortest: In–O 3.5 per nm² at 2.15–2.23 Å, La–O 1.7 per nm² at 2.30 Å, O–Sr 10.4 per nm² at 2.41–2.72 Å, La–Zn 1.7 per nm² at 2.97 Å", "structure": {"cell_A": [[0.0, 5.791, 0.0], [-9.999, 0.0, 0.0], [0.0, 0.0, 56.0]], "symbols": "O Zn Sr O O Sr Zn O O Zn Sr O O Sr Zn O O Zn Sr O O Sr Zn O O Zn Sr O O Sr Zn O O Zn Sr O O Sr Zn O O Zn Sr O O Sr Zn O O Zn Sr O O Sr Zn O O Zn Sr O O Sr Zn O O Zn Sr O O Sr Zn O O Zn Sr O O Sr Zn O O Zn Sr O O Sr Zn O O Zn Sr O O Sr Zn O O O La O In In O La O O O O La O In In O La O O O O La O In In O La O O O O La O In In O La O O O O La O In In O La O O O O La O In In O La O O O O La O In In O La O O O O La O In In O La O O", "substrate_atoms": 96, "positions_from_the_learned_potential_A": [[-4.17, 4.41, 7.21], [-5.83, 3.94, 7.91], [-4.17, 0.88, 8.17], [-5.83, 2.44, 9.21], [-5.83, 5.42, 9.54], [-4.17, 3.9, 10.65], [-5.83, 1.1, 10.77], [-4.16, 1.49, 11.75], [-5.83, 4.29, 12.64], [-4.17, 4.61, 13.65], [-5.83, 1.78, 13.67], [-4.17, 0.29, 14.92], [-4.17, 3.19, 15.1], [-5.83, 4.68, 16.35], [-4.17, 1.71, 16.37], [-5.83, 1.39, 17.38], [-4.17, 4.4, 18.3], [-5.83, 4.08, 19.31], [-4.17, 1.11, 19.33], [-5.83, 2.61, 20.58], [-5.83, 5.5, 20.76], [-4.17, 4.01, 22.01], [-5.83, 1.18, 22.02], [-4.17, 1.5, 23.04], [-5.88, 4.32, 24.0], [-4.15, 4.57, 24.91], [-5.87, 1.76, 24.94], [-4.2, 0.26, 26.14], [-4.17, 3.13, 26.34], [-5.83, 4.56, 27.46], [-4.27, 1.59, 27.54], [-5.78, 1.47, 28.85], [-0.83, 4.41, 7.21], [-2.5, 3.94, 7.91], [-0.83, 0.88, 8.17], [-2.5, 2.44, 9.21], [-2.5, 5.42, 9.54], [-0.83, 3.9, 10.65], [-2.5, 1.1, 10.77], [-0.83, 1.49, 11.75], [-2.5, 4.29, 12.64], [-0.83, 4.61, 13.65], [-2.5, 1.78, 13.67], [-0.83, 0.29, 14.92], [-0.83, 3.19, 15.1], [-2.5, 4.68, 16.35], [-0.83, 1.71, 16.37], [-2.5, 1.39, 17.38], [-0.83, 4.4, 18.3], [-2.5, 4.08, 19.31], [-0.83, 1.11, 19.33], [-2.5, 2.61, 20.58], [-2.5, 5.5, 20.76], [-0.83, 4.01, 22.01], [-2.5, 1.18, 22.02], [-0.83, 1.5, 23.04], [-2.47, 4.31, 23.96], [-0.77, 4.66, 24.98], [-2.48, 1.82, 24.97], [-0.77, 0.34, 26.26], [-0.79, 3.27, 26.39], [-2.42, 4.8, 27.59], [-0.82, 1.79, 27.62], [-2.53, 1.47, 28.42], [-7.5, 4.41, 7.21], [-9.16, 3.94, 7.91], [-7.5, 0.88, 8.17], [-9.17, 2.44, 9.21], [-9.17, 5.42, 9.54], [-7.5, 3.9, 10.65], [-9.16, 1.1, 10.77], [-7.5, 1.49, 11.75], [-9.17, 4.29, 12.64], [-7.5, 4.61, 13.65], [-9.17, 1.78, 13.67], [-7.5, 0.29, 14.92], [-7.5, 3.19, 15.1], [-9.17, 4.68, 16.35], [-7.5, 1.71, 16.37], [-9.17, 1.39, 17.38], [-7.5, 4.4, 18.3], [-9.17, 4.08, 19.31], [-7.5, 1.11, 19.33], [-9.17, 2.61, 20.58], [-9.17, 5.5, 20.76], [-7.5, 4.01, 22.01], [-9.17, 1.18, 22.02], [-7.5, 1.5, 23.04], [-9.15, 4.32, 23.93], [-7.57, 4.62, 25.03], [-9.15, 1.81, 25.02], [-7.53, 0.27, 26.38], [-7.52, 3.13, 26.42], [-9.09, 4.58, 28.04], [-7.46, 1.71, 27.8], [-9.21, 1.9, 28.69], [-4.1, 3.18, 48.79], [-2.28, 0.42, 48.29], [-4.38, 5.32, 48.37], [-6.52, 0.84, 48.19], [-7.69, 5.28, 47.3], [-2.79, 2.33, 47.52], [-9.08, 3.88, 46.98], [-1.0, 5.4, 46.5], [-5.9, 4.49, 46.49], [-4.17, 1.26, 46.23], [-3.02, 4.17, 46.22], [-1.25, 1.95, 46.1], [-6.27, 2.22, 46.2], [-8.44, 0.79, 45.8], [-9.45, 2.59, 45.17], [-4.49, 5.29, 45.05], [-0.52, 4.29, 44.39], [-2.63, 2.57, 44.15], [-7.64, 3.19, 44.21], [-5.94, 0.71, 43.96], [-4.73, 3.63, 43.76], [-2.99, 0.25, 43.69], [-8.07, 5.5, 43.62], [-0.12, 1.38, 43.39], [-1.21, 5.39, 42.7], [-6.21, 2.5, 42.7], [-2.29, 3.63, 42.03], [-4.38, 5.3, 41.74], [-9.42, 4.74, 41.71], [-7.63, 1.35, 41.54], [-6.5, 4.25, 41.46], [-4.73, 1.84, 41.27], [-9.75, 2.42, 41.25], [-1.86, 0.74, 40.96], [-2.93, 2.5, 40.29], [-7.93, 5.39, 40.29], [-4.0, 4.25, 39.62], [-6.1, 2.57, 39.33], [-1.12, 3.16, 39.31], [-9.35, 0.74, 39.13], [-8.22, 3.65, 39.04], [-6.43, 0.26, 38.87], [-1.47, 5.49, 38.84], [-3.57, 1.37, 38.55], [-4.64, 5.39, 37.88], [-9.64, 2.5, 37.88], [-5.71, 3.63, 37.21], [-7.81, 5.3, 36.92], [-2.85, 4.74, 36.89], [-1.06, 1.35, 36.72], [-9.93, 4.25, 36.64], [-8.16, 1.84, 36.45], [-3.17, 2.42, 36.43], [-5.29, 0.74, 36.14], [-6.35, 2.5, 35.47], [-1.35, 5.39, 35.47], [-7.46, 4.3, 34.78], [-9.46, 2.6, 34.5], [-4.55, 3.16, 34.54], [-2.81, 0.72, 34.28], [-1.59, 3.59, 34.29], [-9.94, 0.28, 34.01], [-4.91, 5.46, 33.95], [-7.09, 1.51, 33.71], [-8.13, 5.52, 33.04], [-3.06, 2.48, 33.19], [-9.18, 3.72, 32.26], [-1.27, 5.23, 32.05], [-6.32, 4.8, 32.19], [-4.78, 1.42, 31.67], [-3.37, 4.24, 32.09], [-1.7, 1.74, 31.63], [-6.93, 2.65, 31.46], [-8.68, 0.98, 31.38], [-9.98, 2.44, 30.61], [-5.62, 5.63, 30.37], [-1.07, 4.07, 29.81], [-3.4, 2.73, 30.15], [-7.12, 4.3, 29.55], [-4.18, 4.67, 29.25]], "relaxed_positions_A": [[-4.17, 4.41, 7.21], [-5.83, 3.94, 7.91], [-4.17, 0.88, 8.17], [-5.83, 2.44, 9.21], [-5.83, 5.42, 9.54], [-4.17, 3.9, 10.65], [-5.83, 1.1, 10.77], [-4.16, 1.49, 11.75], [-5.83, 4.29, 12.64], [-4.17, 4.61, 13.65], [-5.83, 1.78, 13.67], [-4.17, 0.29, 14.92], [-4.17, 3.19, 15.1], [-5.83, 4.68, 16.35], [-4.17, 1.71, 16.37], [-5.83, 1.39, 17.38], [-4.17, 4.4, 18.3], [-5.83, 4.08, 19.31], [-4.17, 1.11, 19.33], [-5.83, 2.61, 20.58], [-5.83, 5.5, 20.76], [-4.17, 4.01, 22.01], [-5.83, 1.18, 22.02], [-4.17, 1.5, 23.04], [-5.88, 4.29, 23.99], [-4.15, 4.54, 24.91], [-5.87, 1.74, 24.93], [-4.19, 0.24, 26.14], [-4.17, 3.11, 26.34], [-5.82, 4.54, 27.46], [-4.28, 1.56, 27.53], [-5.77, 1.44, 28.86], [-0.83, 4.41, 7.21], [-2.5, 3.94, 7.91], [-0.83, 0.88, 8.17], [-2.5, 2.44, 9.21], [-2.5, 5.42, 9.54], [-0.83, 3.9, 10.65], [-2.5, 1.1, 10.77], [-0.83, 1.49, 11.75], [-2.5, 4.29, 12.64], [-0.83, 4.61, 13.65], [-2.5, 1.78, 13.67], [-0.83, 0.29, 14.92], [-0.83, 3.19, 15.1], [-2.5, 4.68, 16.35], [-0.83, 1.71, 16.37], [-2.5, 1.39, 17.38], [-0.83, 4.4, 18.3], [-2.5, 4.08, 19.31], [-0.83, 1.11, 19.33], [-2.5, 2.61, 20.58], [-2.5, 5.5, 20.76], [-0.83, 4.01, 22.01], [-2.5, 1.18, 22.02], [-0.83, 1.5, 23.04], [-2.47, 4.29, 23.95], [-0.77, 4.64, 24.98], [-2.47, 1.8, 24.97], [-0.77, 0.33, 26.24], [-0.79, 3.25, 26.38], [-2.41, 4.79, 27.59], [-0.81, 1.77, 27.61], [-2.53, 1.46, 28.4], [-7.5, 4.41, 7.21], [-9.16, 3.94, 7.91], [-7.5, 0.88, 8.17], [-9.17, 2.44, 9.21], [-9.17, 5.42, 9.54], [-7.5, 3.9, 10.65], [-9.16, 1.1, 10.77], [-7.5, 1.49, 11.75], [-9.17, 4.29, 12.64], [-7.5, 4.61, 13.65], [-9.17, 1.78, 13.67], [-7.5, 0.29, 14.92], [-7.5, 3.19, 15.1], [-9.17, 4.68, 16.35], [-7.5, 1.71, 16.37], [-9.17, 1.39, 17.38], [-7.5, 4.4, 18.3], [-9.17, 4.08, 19.31], [-7.5, 1.11, 19.33], [-9.17, 2.61, 20.58], [-9.17, 5.5, 20.76], [-7.5, 4.01, 22.01], [-9.17, 1.18, 22.02], [-7.5, 1.5, 23.04], [-9.15, 4.3, 23.93], [-7.57, 4.6, 25.04], [-9.15, 1.79, 25.02], [-7.52, 0.26, 26.38], [-7.51, 3.11, 26.42], [-9.08, 4.56, 28.04], [-7.46, 1.7, 27.82], [-9.21, 1.9, 28.69], [-4.13, 3.18, 48.8], [-2.31, 0.43, 48.3], [-4.41, 5.33, 48.38], [-6.55, 0.84, 48.2], [-7.72, 5.29, 47.31], [-2.82, 2.34, 47.53], [-9.11, 3.89, 46.99], [-1.03, 5.41, 46.5], [-5.93, 4.5, 46.5], [-4.2, 1.27, 46.24], [-3.04, 4.18, 46.22], [-1.28, 1.96, 46.1], [-6.3, 2.23, 46.21], [-8.47, 0.8, 45.81], [-9.48, 2.6, 45.18], [-4.52, 5.3, 45.06], [-0.55, 4.3, 44.4], [-2.66, 2.58, 44.16], [-7.67, 3.2, 44.22], [-5.97, 0.72, 43.97], [-4.76, 3.64, 43.77], [-3.02, 0.25, 43.7], [-8.1, 5.51, 43.63], [-0.15, 1.39, 43.4], [-1.24, 5.4, 42.71], [-6.24, 2.51, 42.71], [-2.31, 3.64, 42.04], [-4.41, 5.31, 41.75], [-9.45, 4.75, 41.72], [-7.66, 1.35, 41.55], [-6.53, 4.26, 41.47], [-4.76, 1.84, 41.28], [-9.77, 2.43, 41.26], [-1.89, 0.75, 40.97], [-2.95, 2.51, 40.3], [-7.95, 5.4, 40.3], [-4.02, 4.26, 39.63], [-6.13, 2.58, 39.34], [-1.15, 3.17, 39.32], [-9.38, 0.75, 39.13], [-8.24, 3.66, 39.05], [-6.46, 0.26, 38.88], [-1.5, 5.49, 38.84], [-3.6, 1.37, 38.56], [-4.67, 5.4, 37.89], [-9.67, 2.51, 37.89], [-5.74, 3.64, 37.22], [-7.84, 5.31, 36.93], [-2.88, 4.75, 36.9], [-1.09, 1.35, 36.73], [-9.96, 4.26, 36.65], [-8.19, 1.84, 36.46], [-3.2, 2.43, 36.44], [-5.32, 0.75, 36.15], [-6.38, 2.51, 35.48], [-1.38, 5.4, 35.48], [-7.48, 4.3, 34.78], [-9.5, 2.61, 34.51], [-4.58, 3.16, 34.54], [-2.83, 0.72, 34.29], [-1.63, 3.61, 34.28], [-9.97, 0.29, 34.01], [-4.94, 5.46, 33.98], [-7.1, 1.5, 33.73], [-8.15, 5.53, 33.05], [-3.09, 2.48, 33.18], [-9.21, 3.73, 32.27], [-1.32, 5.22, 32.06], [-6.34, 4.82, 32.19], [-4.76, 1.41, 31.69], [-3.4, 4.22, 32.06], [-1.7, 1.73, 31.62], [-6.89, 2.64, 31.51], [-8.64, 1.02, 31.38], [-9.96, 2.45, 30.62], [-5.6, 5.61, 30.38], [-1.07, 4.07, 29.82], [-3.4, 2.71, 30.13], [-7.11, 4.27, 29.56], [-4.16, 4.67, 29.24]], "largest_force_eV_per_A": 0.015}, "notes_on_the_results": {"known_limit": "An outer plane is only partly filled on LaInO₃(110) (which keeps O₂ of a plane of LaO₃). Such a face's bare levels may be far from a real surface's, and so may the line-up where the crystals hardly bond. The comparison with measurements didn't count these among its partly filled polar planes. Where a line on other endings gives only their values, their warnings weren't printed. Such an ending may have a field, charge in its bands, next to no gap or rearranged atoms, as about half of those in a test of junctions did.", "warnings": ["The interface has rearranged, moving an atom of O in LaInO₃ by 2.1 Å. The work includes that, and another search could end elsewhere."]}, "run_times": ["structure search with the learned potential PET-MAD and D3 (176 atoms): 335 s on 16 vCPUs (AMD EPYC).", "r²SCAN+rVV10 potentials and edges of a bulk crystal in our DFT code, 2 runs (16 to 20 atoms): 10 to 13 s each on 16 vCPUs (AMD EPYC, Intel Xeon).", "HSE06 band edges of a bulk crystal in our DFT code (16 atoms): 8 s on 16 vCPUs (AMD EPYC).", "HSE06 band edges of a bulk crystal in our DFT code (20 atoms): 16 s on 60 vCPUs (AMD EPYC).", "r²SCAN+rVV10 relaxation of a slab in our DFT code, 5 runs (80 to 176 atoms): 90 to 701 s each on 16 vCPUs (AMD EPYC, Intel Xeon).", "r²SCAN+rVV10 single point of a slab in our DFT code, 5 runs (80 to 176 atoms): 43 to 315 s each on 16 vCPUs (AMD EPYC, Intel Xeon)."]}